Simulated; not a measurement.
{"formula": "Sr10Ge6F", "space_group": "I-42m", "property": "magnetic ground state among collinear orders", "method": {"name": "r²SCAN", "program": "dft", "known_error": "On metals with no moment on V to Ni or in an f shell in our tests, it told rightly whether a magnet has a net moment or is an antiferromagnet in 4 of 7, gave moments to 7 of 18 that have no magnetic order, and made weak magnets' moments several times too large. Its competing phases and elements may have used any of our builds. Put on one zero, their energies agreed within 0.13 meV per atom in nine of ten, but about one magnetic run in fifty ended in another state."}, "notes": ["The moments are spins alone, and a site's is that within a sphere whose radius is about 0.4 of its atom's shortest bond.", "A label such as Sr1 counts that element's sites, in the structure's order."], "caution": "Some of these results are doubtful; see the notes after them.", "structure": {"cell": {"a": 8.112, "c": 15.778}, "sites": [["Sr", "4d", 0, 0.5, 0.25], ["Sr", "8i", 0.1679, 0.1679, 0.1007], ["Sr", "8i", 0.1784, 0.1784, 0.3907], ["Ge", "4c", 0, 0.5, 0], ["Ge", "8i", 0.1122, 0.1122, 0.7485], ["F", "2a", 0, 0, 0]], "relaxed_in": "r²SCAN", "starting_structure": "a guess, made by putting other elements into another crystal's structure, and relaxing or resizing it with learned potentials"}, "values": {"magnetic_order": "ferromagnetic", "kind_of_order_is_decided_in_this_method": false, "net_moment_μB_per_formula_unit": 0.69, "magnetisation_T": 0.016, "site_moments_μB": {"Sr1": 0.03, "Ge2": 0.04}, "spin_polarisation_at_fermi_level_percent": -39}, "ground_state": {"method": "r²SCAN", "program": "dft", "energy_above_hull_meV_per_atom": 3}, "notes_on_the_results": {"notes": ["The polarisation is averaged over about 0.1 eV, and is negative since it favours the minority spin.", "The magnetic order is undecided, since a rougher run with opposed spins, which are slight within the atomic spheres, ended near or below parallel spins and wasn't followed up. The values are for the lowest of the other states. DFT often gives a metal weak moments that the real one lacks, so this one's may not be real.", "No state is clearly lower than this one, of those found from seven collinear starts. One rougher run, whose opposed spins are slight within the atomic spheres, ended 0.3 meV per magnetic atom below parallel spins, and isn't counted among the other states. The atoms that count as magnetic here are 1/5 of the Sr and 2/3 of the Ge."]}}